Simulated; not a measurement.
{"material": "P-4m2 CdZnTe₂(100) [zincblende (110)] on P4/nmm BiOF(001)", "family": "junctions of semiconductors and insulators", "design": {"substrate": "BiOF", "film": "CdZnTe2", "fit": 1}, "method": "One abrupt interface between two stoichiometric slabs in vacuum, at 0 K, with the film strained to the substrate. Indices are on the axes of each space group's standard setting. Each crystal was relaxed beforehand in r²SCAN+rVV10 in VASP. The learned potential PET-MAD ranked its faces and endings, and with D3 chose the arrangement, and but for magnetic metals and some other magnets set the film's thinning and inner displacements and each slab's far face, which DFT holds as they are. r²SCAN+rVV10 in our DFT code (PAW, 480 eV, dipole correction) relaxed up to 6 Å on each side of the interface, and the same atoms of each slab alone, for up to three pairs of endings. The values are those of the pair with the highest work of separation less the cost of its two cuts, which is the potential's less what the bare slabs gain in DFT. Band edges are those of the unstrained bulk crystals in HSE06, plus any spin–orbit shift, lined up by the atoms' potentials in each slab's middle, and followed to the interface along any field there. The spin–orbit shifts of BiOF are HSE06's own, on that build. They're how far the whole zone's edges move, against the mean potential, when the coupling is turned on. The spin–orbit shifts of CdZnTe₂ are from r²SCAN in VASP.", "check_against_measurements": {"summary": "The valence offsets were compared with published measurements on 103 pairs, whatever face was measured, and the conduction offsets on 40, many of them derived from measured gaps. They were 0.91 and 0.93 eV off (root mean square). Half of the valence offsets were within 0.38 eV, but 19 missed by over 1 eV, and the worst by 3.9 eV. Sorted afterwards, those with a face that is said to be made neutral by a partly filled plane, or with a warning of a field, did no better than predicting no change, and those with a gap of over 6 eV were about 1.2 eV off. The work and the dipole are unchecked. About a fifth of the library was added after this comparison: most of its magnets, ordered alloys and semimetals, every crystal of over 24 atoms, and those with Pr, Nd or a noble gas.", "properties": {"valence offset": {"bar": "missed, with a mean error in a change of 0.92 eV, against a bar of 0.35 and 1.76 for predicting no change", "least_change_taken_as_resolved": "0.95 eV"}, "conduction offset": {"bar": "missed, with a mean error in a change of 0.70 eV, against a bar of 0.35 and 1.42 for predicting no change", "least_change_taken_as_resolved": "0.95 eV"}}}, "warnings": ["Under this face, CdZnTe₂'s ordered cell has planes with unlike shares of Cd and Zn, where a random alloy's are alike. So its bare levels and the values belong to this ordering and ending, and needn't be the alloy's.", "CdZnTe₂ is a small ordered cell, which stands for a crystal whose mixed atoms are usually disordered. Its gap and band edges may differ from a random one's by a few tenths of an eV.", "Nothing tests how far the two crystals would react in time, or whether this interface could be grown. Other faces, endings or oxygen contents can give very different values."], "caution": "Some of these results are doubtful; see the notes after them.", "substrate": {"formula": "BiOF", "space_group": "P4/nmm", "lattice_lengths_A": [3.729, 3.729, 6.179], "face": "(001)", "cells_in_the_ending": 1, "outer_planes_before_relaxing": "F, Bi at 0.8 Å, O₂ at 2.1 Å", "on_the_relaxed_bare_face": "each element's outermost atom lies at a depth of 0.0 Å for F, 0.8 Å for Bi and 2.1 Å for O", "hse06_gap_eV": 4.09, "r2scan_rvv10_gap_without_spin_orbit_coupling_eV": 3.78, "spin_orbit_coupling_included": true, "bare_ionisation_energy_eV": 7.48, "bare_electron_affinity_eV": 3.4}, "film": {"formula": "CdZnTe2", "space_group": "P-4m2", "lattice_lengths_A": [4.431, 4.431, 6.381], "face": "(100)", "cells_in_the_ending": 1, "outer_planes_before_relaxing": "CdTe, ZnTe at 2.2 Å", "on_the_relaxed_bare_face": "each element's outermost atom lies at a depth of 0.0 Å for Te, 0.7 Å for Cd and 2.3 Å for Zn", "note": "The lattice lengths are the unstrained crystal's, and the bare levels the strained film's.", "hse06_gap_eV": 1.53, "r2scan_rvv10_gap_without_spin_orbit_coupling_eV": 1.36, "spin_orbit_coupling_included": true, "bare_ionisation_energy_eV": 5.29, "bare_electron_affinity_eV": 3.76}, "fit": "3 cells of CdZnTe₂(100) on 6 of BiOF(001), with [011] along [100], in 83.4 Å² and 168 atoms; the film is strained by +2.6% and −4.1% in the plane and +1.2% along its normal", "values": {"valence_offset_eV": 2.78, "conduction_offset_eV": 0.23, "work_of_separation_J_per_m2": 0.32, "shortest_distance_across_A": 2.39, "interface_dipole_eV": 0.59, "alignment": "staggered (type II), with the lower conduction edge in BiOF and the higher valence edge in CdZnTe₂"}, "standard_errors": {"work_of_separation_J_per_m2": 0.03, "valence_offset_eV": 0.07, "conduction_offset_eV": 0.07, "shortest_distance_across_A": 0.15}, "definitions": {"valence_offset_eV": "The film's valence edge less the substrate's.", "conduction_offset_eV": "The film's conduction edge less the substrate's.", "work_of_separation_J_per_m2": "The energy to part the interface into two relaxed slabs, with the film still strained.", "shortest_distance_across_A": "The shortest distance between an atom of the substrate and one of the film.", "interface_dipole_eV": "How far joining raises the film's levels against the substrate's, from where a common vacuum level puts them.", "standard_errors": "Rough allowances for tied endings, a field in a slab, charge in r²SCAN's bands or a semimetal's gap on the k-mesh. They aren't statistical, and leave out the method's own error."}, "search": ["the learned potential PET-MAD, with D3's dispersion, relaxed 32 placings of 2 pairs of endings, and has a work of separation of 0.35 J/m² for this one", "BiOF ends, before relaxing and in one cell of its face, in F, Bi at 0.8 Å, O₂ at 2.1 Å", "CdZnTe₂ ends, before relaxing and in one cell of its face, in CdTe, ZnTe at 2.2 Å", "CdZnTe₂'s indices are on its ordered cell's axes, and its (100) is the (110) face of its parent zincblende"], "other_endings": ["in the same DFT with CdZnTe₂ ending in ZnTe, CdTe at 2.2 Å, which ranks 0.06 J/m² behind: valence offset +2.65 eV, conduction offset +0.09 eV, dipole +0.58 eV and work of separation 0.27 J/m², with a bare ionisation energy of 5.42 eV for CdZnTe₂ and Zn–F nearest across (its joined cell's furthest atom, of F, moved 0.87 Å)", "another pair of endings ties with the first, in this ranking or in the potential's alone, so its values could have come first"], "bonding": "shortest distance across 2.39 Å (Cd–F, the film's atom first); contacts within 1.17 times their covalent radii and 0.7 Å of both atoms' shortest: none", "structure": {"cell_A": [[7.458, 0.0, 0.0], [0.0, 11.187, 0.0], [0.0, 0.0, 53.76]], "symbols": "F Bi O O Bi F F Bi O O Bi F F Bi O O Bi F F Bi O O Bi F F Bi O O Bi F F Bi O O Bi F F Bi O O Bi F F Bi O O Bi F F Bi O O Bi F F Bi O O Bi F F Bi O O Bi F F Bi O O Bi F F Bi O O Bi F F Bi O O Bi F F Bi O O Bi F F Bi O O Bi F F Bi O O Bi F F Bi O O Bi F Zn Te Cd Te Zn Te Cd Te Zn Te Cd Te Zn Te Cd Te Zn Te Cd Te Zn Te Cd Te Zn Te Cd Te Zn Te Cd Te Zn Te Cd Te Zn Te Cd Te Zn Te Cd Te Zn Te Cd Te Zn Te Cd Te Zn Te Cd Te Zn Te Cd Te", "substrate_atoms": 108, "positions_from_the_learned_potential_A": [[2.0, 0.17, 7.1], [7.36, 1.75, 7.92], [7.44, 11.16, 9.23], [1.84, 1.85, 9.23], [1.82, 11.13, 10.52], [0.05, 1.94, 11.39], [1.86, 0.0, 13.27], [0.0, 1.86, 14.12], [0.0, 0.0, 15.42], [1.86, 1.86, 15.42], [1.86, 0.0, 16.72], [0.0, 1.86, 17.57], [2.07, 11.18, 19.47], [0.05, 1.94, 20.3], [7.44, 0.04, 21.52], [1.87, 1.86, 21.6], [1.76, 11.17, 22.87], [7.2, 1.79, 23.74], [2.0, 3.9, 7.1], [7.36, 5.47, 7.92], [7.44, 3.71, 9.23], [1.84, 5.58, 9.23], [1.82, 3.67, 10.52], [0.05, 5.67, 11.39], [1.86, 3.73, 13.27], [0.0, 5.59, 14.12], [0.0, 3.73, 15.42], [1.86, 5.59, 15.42], [1.86, 3.73, 16.72], [0.0, 5.59, 17.57], [1.88, 3.72, 19.46], [7.44, 5.61, 20.33], [0.05, 3.72, 21.64], [1.87, 5.57, 21.62], [1.93, 3.75, 22.92], [0.41, 5.27, 24.05], [2.0, 7.63, 7.1], [7.36, 9.2, 7.92], [7.44, 7.44, 9.23], [1.84, 9.3, 9.23], [1.82, 7.4, 10.52], [0.05, 9.4, 11.39], [1.86, 7.46, 13.27], [0.0, 9.32, 14.12], [0.0, 7.46, 15.42], [1.86, 9.32, 15.42], [1.86, 7.46, 16.72], [0.0, 9.32, 17.57], [1.65, 7.5, 19.51], [0.0, 9.19, 20.35], [7.45, 7.43, 21.71], [1.87, 9.32, 21.65], [1.94, 7.37, 22.98], [0.01, 9.79, 23.68], [5.73, 0.17, 7.1], [3.63, 1.75, 7.92], [3.71, 11.16, 9.23], [5.57, 1.85, 9.23], [5.55, 11.13, 10.52], [3.78, 1.94, 11.39], [5.59, 0.0, 13.27], [3.73, 1.86, 14.12], [3.73, 0.0, 15.42], [5.59, 1.86, 15.42], [5.59, 0.0, 16.72], [3.73, 1.86, 17.57], [5.35, 11.11, 19.45], [3.71, 1.8, 20.28], [3.74, 11.17, 21.64], [5.62, 1.87, 21.52], [5.67, 0.06, 22.89], [4.06, 2.0, 23.66], [5.73, 3.9, 7.1], [3.63, 5.47, 7.92], [3.71, 3.71, 9.23], [5.57, 5.58, 9.23], [5.55, 3.67, 10.52], [3.78, 5.67, 11.39], [5.59, 3.73, 13.27], [3.73, 5.59, 14.12], [3.73, 3.73, 15.42], [5.59, 5.59, 15.42], [5.59, 3.73, 16.72], [3.73, 5.59, 17.57], [5.63, 3.89, 19.49], [3.77, 5.55, 20.35], [3.76, 3.73, 21.6], [5.6, 5.61, 21.67], [5.6, 3.61, 22.93], [3.47, 5.72, 23.73], [5.73, 7.63, 7.1], [3.63, 9.2, 7.92], [3.71, 7.44, 9.23], [5.57, 9.3, 9.23], [5.55, 7.4, 10.52], [3.78, 9.4, 11.39], [5.59, 7.46, 13.27], [3.73, 9.32, 14.12], [3.73, 7.46, 15.42], [5.59, 9.32, 15.42], [5.59, 7.46, 16.72], [3.73, 9.32, 17.57], [5.77, 7.46, 19.5], [3.73, 9.39, 20.32], [3.73, 7.46, 21.65], [5.58, 9.3, 21.68], [5.54, 7.46, 22.92], [3.63, 8.85, 24.15], [1.34, 1.63, 45.86], [6.65, 0.38, 46.66], [5.5, 1.34, 44.28], [2.84, 0.45, 44.1], [1.66, 1.36, 41.93], [6.7, 0.31, 41.93], [5.42, 1.4, 39.69], [2.79, 0.49, 39.69], [1.66, 1.36, 37.44], [6.7, 0.31, 37.44], [5.42, 1.4, 35.2], [2.79, 0.49, 35.2], [1.66, 1.36, 32.96], [6.7, 0.31, 32.96], [5.44, 1.43, 30.72], [2.81, 0.5, 30.75], [1.67, 1.33, 28.51], [6.72, 0.26, 28.52], [5.14, 1.67, 26.78], [2.67, 0.62, 26.23], [3.82, 5.36, 45.86], [1.68, 4.11, 46.66], [0.52, 5.07, 44.28], [5.33, 4.18, 44.1], [4.15, 5.09, 41.93], [1.73, 4.04, 41.93], [0.45, 5.13, 39.69], [5.27, 4.22, 39.69], [4.15, 5.09, 37.44], [1.73, 4.04, 37.44], [0.45, 5.13, 35.2], [5.27, 4.22, 35.2], [4.15, 5.09, 32.96], [1.73, 4.04, 32.96], [0.47, 5.13, 30.69], [5.28, 4.24, 30.74], [4.11, 5.11, 28.52], [1.71, 4.02, 28.43], [0.23, 5.31, 26.42], [5.12, 4.34, 26.24], [6.31, 9.09, 45.86], [4.16, 7.83, 46.66], [3.01, 8.8, 44.28], [0.35, 7.91, 44.1], [6.64, 8.82, 41.93], [4.22, 7.77, 41.93], [2.93, 8.86, 39.69], [0.3, 7.94, 39.69], [6.64, 8.82, 37.44], [4.22, 7.77, 37.44], [2.93, 8.86, 35.2], [0.3, 7.94, 35.2], [6.64, 8.82, 32.96], [4.22, 7.77, 32.96], [2.98, 8.87, 30.68], [0.34, 7.94, 30.76], [6.69, 8.74, 28.5], [4.23, 7.78, 28.43], [2.85, 9.05, 26.36], [0.25, 8.04, 26.22]], "relaxed_positions_A": [[2.0, 0.17, 7.1], [7.36, 1.75, 7.92], [7.44, 11.16, 9.23], [1.84, 1.85, 9.23], [1.82, 11.13, 10.52], [0.05, 1.94, 11.39], [1.86, 0.0, 13.27], [0.0, 1.86, 14.12], [0.0, 0.0, 15.42], [1.86, 1.86, 15.42], [1.86, 0.0, 16.72], [0.0, 1.86, 17.57], [2.01, 11.18, 19.45], [0.06, 1.92, 20.29], [7.44, 0.04, 21.52], [1.88, 1.86, 21.59], [1.78, 11.16, 22.87], [7.23, 1.79, 23.71], [2.0, 3.9, 7.1], [7.36, 5.47, 7.92], [7.44, 3.71, 9.23], [1.84, 5.58, 9.23], [1.82, 3.67, 10.52], [0.05, 5.67, 11.39], [1.86, 3.73, 13.27], [0.0, 5.59, 14.12], [0.0, 3.73, 15.42], [1.86, 5.59, 15.42], [1.86, 3.73, 16.72], [0.0, 5.59, 17.57], [1.9, 3.74, 19.45], [7.45, 5.61, 20.32], [0.05, 3.72, 21.61], [1.87, 5.58, 21.6], [1.91, 3.76, 22.9], [0.39, 5.32, 23.98], [2.0, 7.63, 7.1], [7.36, 9.2, 7.92], [7.44, 7.44, 9.23], [1.84, 9.3, 9.23], [1.82, 7.4, 10.52], [0.05, 9.4, 11.39], [1.86, 7.46, 13.27], [0.0, 9.32, 14.12], [0.0, 7.46, 15.42], [1.86, 9.32, 15.42], [1.86, 7.46, 16.72], [0.0, 9.32, 17.57], [1.7, 7.49, 19.49], [0.01, 9.23, 20.34], [7.45, 7.44, 21.69], [1.87, 9.32, 21.63], [1.93, 7.38, 22.96], [0.02, 9.77, 23.65], [5.73, 0.17, 7.1], [3.63, 1.75, 7.92], [3.71, 11.16, 9.23], [5.57, 1.85, 9.23], [5.55, 11.13, 10.52], [3.78, 1.94, 11.39], [5.59, 0.0, 13.27], [3.73, 1.86, 14.12], [3.73, 0.0, 15.42], [5.59, 1.86, 15.42], [5.59, 0.0, 16.72], [3.73, 1.86, 17.57], [5.42, 11.1, 19.44], [3.72, 1.81, 20.29], [3.74, 11.17, 21.62], [5.63, 1.86, 21.52], [5.67, 0.06, 22.89], [4.07, 1.99, 23.63], [5.73, 3.9, 7.1], [3.63, 5.47, 7.92], [3.71, 3.71, 9.23], [5.57, 5.58, 9.23], [5.55, 3.67, 10.52], [3.78, 5.67, 11.39], [5.59, 3.73, 13.27], [3.73, 5.59, 14.12], [3.73, 3.73, 15.42], [5.59, 5.59, 15.42], [5.59, 3.73, 16.72], [3.73, 5.59, 17.57], [5.6, 3.88, 19.46], [3.77, 5.56, 20.33], [3.75, 3.74, 21.59], [5.6, 5.61, 21.65], [5.6, 3.62, 22.91], [3.47, 5.71, 23.69], [5.73, 7.63, 7.1], [3.63, 9.2, 7.92], [3.71, 7.44, 9.23], [5.57, 9.3, 9.23], [5.55, 7.4, 10.52], [3.78, 9.4, 11.39], [5.59, 7.46, 13.27], [3.73, 9.32, 14.12], [3.73, 7.46, 15.42], [5.59, 9.32, 15.42], [5.59, 7.46, 16.72], [3.73, 9.32, 17.57], [5.71, 7.45, 19.48], [3.74, 9.37, 20.32], [3.73, 7.46, 21.64], [5.59, 9.3, 21.66], [5.55, 7.45, 22.9], [3.6, 8.92, 24.09], [1.33, 1.64, 45.87], [6.64, 0.38, 46.67], [5.49, 1.35, 44.29], [2.83, 0.46, 44.11], [1.66, 1.37, 41.94], [6.69, 0.32, 41.94], [5.41, 1.4, 39.7], [2.78, 0.49, 39.7], [1.66, 1.37, 37.45], [6.69, 0.32, 37.45], [5.41, 1.4, 35.21], [2.78, 0.49, 35.21], [1.66, 1.37, 32.97], [6.69, 0.32, 32.97], [5.44, 1.42, 30.73], [2.8, 0.5, 30.76], [1.67, 1.33, 28.53], [6.72, 0.26, 28.52], [5.14, 1.66, 26.76], [2.66, 0.61, 26.23], [3.82, 5.36, 45.87], [1.67, 4.11, 46.67], [0.52, 5.08, 44.29], [5.32, 4.19, 44.11], [4.14, 5.1, 41.94], [1.72, 4.04, 41.94], [0.44, 5.13, 39.7], [5.26, 4.22, 39.7], [4.14, 5.1, 37.45], [1.72, 4.04, 37.45], [0.44, 5.13, 35.21], [5.26, 4.22, 35.21], [4.14, 5.1, 32.97], [1.72, 4.04, 32.97], [0.47, 5.13, 30.7], [5.27, 4.24, 30.74], [4.12, 5.1, 28.53], [1.71, 4.03, 28.43], [0.24, 5.32, 26.42], [5.12, 4.33, 26.25], [6.3, 9.09, 45.87], [4.15, 7.84, 46.67], [3.0, 8.81, 44.29], [0.35, 7.92, 44.11], [6.63, 8.83, 41.94], [4.21, 7.77, 41.94], [2.93, 8.86, 39.7], [0.29, 7.95, 39.7], [6.63, 8.83, 37.45], [4.21, 7.77, 37.45], [2.93, 8.86, 35.21], [0.29, 7.95, 35.21], [6.63, 8.83, 32.97], [4.21, 7.77, 32.97], [2.97, 8.87, 30.69], [0.33, 7.94, 30.76], [6.69, 8.73, 28.51], [4.23, 7.78, 28.43], [2.84, 9.04, 26.35], [0.23, 8.05, 26.21]], "largest_force_eV_per_A": 0.075}, "notes_on_the_results": {"warnings": ["The comparison with measurements had no search of the whole zone, and took every spin–orbit shift from r²SCAN, so it doesn't test how the edges of BiOF are found here."]}, "run_times": ["structure search with the learned potential PET-MAD and D3 (168 atoms): 542 s on 16 vCPUs (AMD EPYC).", "r²SCAN+rVV10 potentials and edges of a bulk crystal in our DFT code, 2 runs (4 to 6 atoms): 4 to 5 s each on 16 vCPUs (AMD EPYC).", "HSE06 band edges of a bulk crystal in our DFT code, 2 runs (4 to 6 atoms): 6 to 8 s each on 16 vCPUs (AMD EPYC).", "r²SCAN+rVV10 relaxation of a slab in our DFT code, 5 runs (60 to 168 atoms): 44 to 496 s each on 16 vCPUs (AMD EPYC).", "r²SCAN+rVV10 single point of a slab in our DFT code, 5 runs (60 to 168 atoms): 60 to 254 s each on 16 vCPUs (AMD EPYC).", "HSE06 band edges of BiOF, at listed points and over the zone, in our DFT code (6 atoms): 12 s on 16 vCPUs (AMD EPYC).", "HSE06 band edges of BiOF over the zone, without and with spin–orbit coupling, each started from r²SCAN, in our DFT code (6 atoms): 38 s on 16 vCPUs (Intel Xeon).", "HSE06 band edges of CdZnTe₂, at listed points and over the zone, in our DFT code (4 atoms): 14 s on 16 vCPUs (Intel Xeon)."]}